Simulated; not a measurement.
{"formula": "Gd4Zr3O12", "space_group": "P-1", "property": "magnetic ground state among collinear orders", "method": {"name": "r²SCAN", "program": "dft", "known_error": "On compounds whose moments are Gd's in our tests, it told rightly whether a magnet has a net moment or is an antiferromagnet in 74 of 88, and gave a net moment to 14 of the 68 antiferromagnets. Its competing phases and elements may have used any of our builds. Put on one zero, their energies agreed within 0.13 meV per atom in nine of ten, but about one magnetic run in fifty ended in another state."}, "notes": ["The moments are spins alone, and a site's is that within a sphere whose radius is about 0.4 of its atom's shortest bond.", "A label such as Gd1 counts that element's sites, in the structure's order.", "The gap in r²SCAN is typically 20 to 30% too narrow, by our tests."], "caution": "Some of these results are doubtful; see the notes after them.", "values": {"magnetic_order": "antiferromagnetic", "kind_of_order_is_decided_in_this_method": false, "net_moment_μB_per_formula_unit": 0.0, "site_moments_μB": {"Gd1": [6.83, -6.83], "Gd2": [6.84, -6.84], "Gd3": [6.82, -6.82], "Gd4": [6.83, -6.83]}, "list_of_orders": [{"order": "spins opposed in all of the Gd1–Gd2 pairs at 3.55 Å, none of the Gd2–Gd4 pairs at 3.59 Å, all of the Gd3–Gd4 pairs at 3.65 Å, all of the Gd1–Gd2 pairs at 3.66 Å and all of the Gd4–Gd4 pairs at 3.69 Å", "energy_meV_per_magnetic_atom": -2.6}, {"order": "spins opposed in all of the Gd1–Gd2 pairs at 3.55 Å, all of the Gd2–Gd4 pairs at 3.59 Å, none of the Gd3–Gd4 pairs at 3.65 Å, all of the Gd1–Gd2 pairs at 3.66 Å and all of the Gd4–Gd4 pairs at 3.69 Å", "energy_meV_per_magnetic_atom": -2.6}, {"order": "spins opposed in all of the Gd1–Gd2 pairs at 3.55 Å, all of the Gd2–Gd4 pairs at 3.59 Å, none of the Gd3–Gd4 pairs at 3.65 Å, all of the Gd1–Gd2 pairs at 3.66 Å and none of the Gd4–Gd4 pairs at 3.69 Å", "energy_meV_per_magnetic_atom": -2.6}, {"order": "the ground state's order (spins opposed in all of the Gd1–Gd2 pairs at 3.55 Å, all of the Gd2–Gd4 pairs at 3.59 Å, all of the Gd3–Gd4 pairs at 3.65 Å, none of the Gd1–Gd2 pairs at 3.66 Å and all of the Gd4–Gd4 pairs at 3.69 Å)", "energy_meV_per_magnetic_atom": -2.5}, {"order": "parallel spins", "energy_meV_per_magnetic_atom": 0}]}, "structure": {"cell": {"a": 6.422, "b": 6.518, "c": 12.87, "alpha": 99.2, "beta": 99.13, "gamma": 99.34}, "sites": [["Gd", "2i", 0.1152, 0.1327, 0.4005], ["Gd", "2i", 0.1917, 0.3887, 0.6819], ["Gd", "2i", 0.206, 0.3897, 0.1811], ["Gd", "2i", 0.3567, 0.6973, 0.9489], ["Zr", "2i", 0.1075, 0.1424, 0.9049], ["Zr", "2i", 0.3524, 0.6711, 0.448], ["Zr", "2i", 0.4901, 0.9928, 0.7464], ["O", "2i", 0.0612, 0.8344, 0.9618], ["O", "2i", 0.0684, 0.4113, 0.8431], ["O", "2i", 0.0926, 0.8176, 0.462], ["O", "2i", 0.0965, 0.4367, 0.3434], ["O", "2i", 0.1804, 0.0554, 0.7185], ["O", "2i", 0.187, 0.0316, 0.2046], ["O", "2i", 0.313, 0.3994, 0.0261], ["O", "2i", 0.3297, 0.4224, 0.5325], ["O", "2i", 0.4194, 0.0733, 0.9043], ["O", "2i", 0.4289, 0.7017, 0.2962], ["O", "2i", 0.4284, 0.685, 0.7788], ["O", "2i", 0.479, 0.1168, 0.41]], "relaxed_in": "r²SCAN", "starting_structure": "a guess, made by putting other elements into another crystal's structure, and relaxing or resizing it with learned potentials"}, "ground_state": {"method": "r²SCAN", "program": "dft", "energy_above_hull_meV_per_atom": 11}, "notes_on_the_results": {"notes": ["By their coarse meshes of k-points, the list's energies can be several meV off.", "The crystal lies 11 meV per atom above another structure of this formula, one built by analogy with a form of Y₄Zr₃O₁₂, in space group P-1 too but with its atoms arranged differently.", "The magnetic order is undecided, since the lowest states are too close to rank with confidence. One of them has a net moment of 7.0 μB per formula unit, and the values are for another. Spins are opposed in all of the Gd1–Gd2 pairs at 3.55 Å and in all of the Gd3–Gd4 pairs at 3.56 Å.", "This is the lowest state found from 47 collinear starts. The list's distances and energies, per Gd, are from rougher runs with fewer k-points, on the structure relaxed from parallel spins. With the full k-points, and relaxed only where that promised a gain, this state lies 2.5 meV per Gd below parallel spins. Relaxing this order promised next to no gain, so its structure is the one to which the parallel start relaxed. The order that is lowest in the list has no final run to set against this one, so the pattern of the opposed spins is in doubt. The list leaves out further states, from −2.6 up."]}}